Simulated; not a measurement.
{"series": "Adsorption of aniline on monoclinic HfO₂(-111)", "what_changes": "how the surface is ended", "about": "These values are gathered from the members' own records, and the series may have further members that aren't given here. A pair of members is compared in the methods that have both. The methods disagree on it if two put it in opposite orders, each by more than any stated margin, and it's otherwise too close to tell if one is within that margin. Signs are counted likewise. A percentage is null where the mean size is within the margin. Agreement between methods doesn't show that they're right.", "quantities": [{"quantity": "adsorption energy, in eV", "methods_and_checks": ["Plane-wave PAW DFT, with one adsorbate in a periodic slab's cell. A learned potential proposed the poses, r²SCAN+rVV10 relaxed the best, and the other functionals took its lowest structure, which they relaxed again on metals and left as it was elsewhere, so another form may be lower in them. Each value is for the lowest structure found in which the adsorbate stays whole, counted from the clean slab and the free adsorbate, and is negative for binding. A member that reacted in every start, or in effect in its lowest structure, is missing. Reactions weren't searched for and no barrier was calculated, so a member with no remark on a lower product may be only metastable too. Members can also differ in their cell, as each one's coverage shows, and unlike surfaces in their slab's thickness and in how fully they're ended."], "members": [{"member": "bare monoclinic HfO₂(-111)", "note": "0.8 per nm²; N bonded to the surface's Hf at 2.44 Å, hydrogen-bonded", "r²SCAN+rVV10": -1.79, "rev-vdW-DF2": -1.52, "RPBE-D3": -1.53, "HSE06-D3": -1.9, "ωB97M-V": -1.96}, {"member": "chlorinated monoclinic HfO₂(-111), with 2.3 terminal Cl and 6.9 bridging Cl per nm²", "note": "0.8 per nm²; no bond to the surface; its class is unchecked against measurements", "r²SCAN+rVV10": -0.66, "rev-vdW-DF2": -0.59, "RPBE-D3": -0.61, "HSE06-D3": -0.76, "ωB97M-V": -0.73}, {"member": "fluorinated monoclinic HfO₂(-111), with 18.3 F per nm²", "note": "0.8 per nm²; N bonded to the surface's Hf at 2.36 Å, hydrogen-bonded, with 3 Hf–O and 6 Hf–F bonds of the slab opened; counted from a metastable form of the clean slab; its class is unchecked against measurements", "r²SCAN+rVV10": -1.57, "rev-vdW-DF2": -1.51, "RPBE-D3": -1.82, "HSE06-D3": -1.77, "ωB97M-V": -1.69}, {"member": "hydroxylated monoclinic HfO₂(-111), with 2.3 terminal OH and 2.3 bridging OH per nm²", "note": "0.8 per nm²; N bonded to the surface's Hf at 2.41 Å, hydrogen-bonded; its class is unchecked against measurements", "r²SCAN+rVV10": -1.69, "rev-vdW-DF2": -1.47, "RPBE-D3": -1.49, "HSE06-D3": -1.76, "ωB97M-V": -1.82}, {"member": "hydroxylated monoclinic HfO₂(-111), with 2.3 terminal OH, 2.3 bridging OH and 2.3 H₂O per nm²", "note": "0.8 per nm²; N bonded to the surface's Hf at 2.46 Å, hydrogen-bonded; its class is unchecked against measurements", "r²SCAN+rVV10": -1.34, "rev-vdW-DF2": -1.13, "RPBE-D3": -1.15, "HSE06-D3": -1.39, "ωB97M-V": -1.39}], "agreement": {"margin": 0.05, "all methods": {"on_each_member's_sign": {"agree": 5, "disagree": 0}, "on_each_pair's_order": {"agree": 7, "disagree": 2, "too_close_to_tell": 1}}, "rev-vdW-DF2 against r²SCAN+rVV10": {"on_each_member's_sign": {"agree": 5, "disagree": 0}, "on_each_pair's_order": {"agree": 7, "disagree": 0, "too_close_to_tell": 3}, "mean_difference": 0.166, "mean_absolute_difference_as_percent_of_the_mean_size": 11.8, "mean_absolute_difference_in_changes_between_members_as_percent_of_their_mean_size": 21.8}, "RPBE-D3 against r²SCAN+rVV10": {"on_each_member's_sign": {"agree": 5, "disagree": 0}, "on_each_pair's_order": {"agree": 7, "disagree": 2, "too_close_to_tell": 1}, "mean_difference": 0.09, "mean_absolute_difference_as_percent_of_the_mean_size": 13.5, "mean_absolute_difference_in_changes_between_members_as_percent_of_their_mean_size": 44.8}, "HSE06-D3 against r²SCAN+rVV10": {"on_each_member's_sign": {"agree": 5, "disagree": 0}, "on_each_pair's_order": {"agree": 9, "disagree": 0, "too_close_to_tell": 1}, "mean_difference": -0.106, "mean_absolute_difference_as_percent_of_the_mean_size": 7.5, "mean_absolute_difference_in_changes_between_members_as_percent_of_their_mean_size": 13.0}, "ωB97M-V against r²SCAN+rVV10": {"on_each_member's_sign": {"agree": 5, "disagree": 0}, "on_each_pair's_order": {"agree": 10, "disagree": 0}, "mean_difference": -0.108, "mean_absolute_difference_as_percent_of_the_mean_size": 7.7, "mean_absolute_difference_in_changes_between_members_as_percent_of_their_mean_size": 11.5}}}]}